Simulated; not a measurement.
{"material": "Pnma Ni₂Si(001) on R3m GeTe(11-20)", "family": "metals on semiconductors and insulators", "design": {"substrate": "GeTe", "film": "Ni2Si", "fit": 1}, "method": "One abrupt interface between two stoichiometric slabs in vacuum, at 0 K, with the film strained to the substrate. Indices are on the axes of each space group's standard setting. Each crystal was relaxed beforehand in r²SCAN+rVV10 in VASP. The learned potential PET-MAD ranked its faces and endings, and with D3 chose the arrangement, and but for magnetic metals and some other magnets set the film's thinning and inner displacements and each slab's far face, which DFT holds as they are. r²SCAN+rVV10 in our DFT code (PAW, 480 eV, dipole correction) relaxed up to 6 Å on each side of the interface, and the same atoms of each slab alone, for up to three pairs of endings. The values are those of the pair with the highest work of separation less the cost of its two cuts, which is the potential's. Band edges are those of the unstrained bulk crystals in HSE06, plus any spin–orbit shift, lined up by the atoms' potentials in each slab's middle, and followed to the interface along any field there. The spin–orbit shifts of GeTe are HSE06's own, on that build. They're how far the whole zone's edges move, against the mean potential, when the coupling is turned on.", "check_against_measurements": {"summary": "The barriers were compared with published measurements on 249 pairs, whatever face was measured and with a pair's two barriers related by its measured gap, and were 0.45 eV off for electrons and 0.53 for holes (root mean square), with the largest misses on wide gaps. Their differences between two substrates under one metal beat predicting none, though for electrons only narrowly without the gaps of over 5 eV, but those between two metals on one substrate didn't: they were 0.44 eV off against 0.38, though 70% of those measured at 0.2 eV or more had the right sign. The works were compared with those of 62 pairs, mostly from liquid drops on ceramics or glass and then raised by 28% (the median by which the solid metals' calculated surface energies exceed their liquids' measured surface tensions), and were 0.76 J/m² too high on average, most of all on nitrides, SiC and diamond, and their differences were worse than predicting none (1.04 against 0.54 J/m²). The dipole is unchecked. Where two metals' barriers were calculated to differ by 0.65 eV or more, the measured difference was typically a third of that, so a ranking of metals is the calculation's, and may not hold in real contacts. The 25 electron barriers that were calculated at 0.6 eV or less, with 1.5 eV or more for holes, were 0.5 eV too low on average. About a fifth of the library was added after this comparison: most of its magnets, ordered alloys and semimetals, every crystal of over 24 atoms, and those with Pr, Nd or a noble gas. Eleven electron barriers with those metals, seven of them Cr's, were then 0.77 eV off, or 0.43 without Cr on BN, which was 2.2 eV too low. Three more were stopped unfinished.", "properties": {"electron barrier": {"bar": "missed, with an error in a change of substrate of 0.63 eV, against a bar of 0.40 and 1.31 for predicting no change", "least_change_taken_as_resolved": "0.65 eV"}, "hole barrier": {"bar": "missed, with an error in a change of substrate of 0.80 eV, against a bar of 0.40 and 1.71 for predicting no change", "least_change_taken_as_resolved": "0.8 eV"}}, "failed": {"a barrier's change between two metals on one substrate": "an error of 0.44 eV, against a bar of 0.40 and 0.38 for predicting no change", "work of separation": "an error in a change of 1.04 J/m², against a bar of 0.45 and 0.54 for predicting no change"}}, "known_limit": "Against measurements of liquid metals on crystals with a gap, this method's works of separation did worse than predicting no change. They are those of ideal, clean faces, and can be many times the measured ones, above all on diamond, SiC and nitrides. Our DFT code often warns that a k-mesh, which is shifted off Γ, lacks the crystal's symmetry. For 107 bulk crystals with that warning, the HSE06 gaps were within 0.1 eV of VASP's. Its effect on the slabs is untested.", "warnings": ["Nothing tests how far the two crystals would react in time, or whether this interface could be grown. Other faces, endings or oxygen contents can give very different values."], "caution": "Some of these results are doubtful; see the notes after them.", "substrate": {"formula": "GeTe", "space_group": "R3m", "lattice_lengths_A": [4.177, 4.177, 10.751], "face": "(11-20)", "cells_in_the_ending": 1, "outer_planes_before_relaxing": "GeTe, GeTe at 2.1 Å", "on_the_relaxed_bare_face": "each element's outermost atom lies at a depth of 0.0 Å for Te and 0.2 Å for Ge", "hse06_gap_eV": 0.6, "r2scan_rvv10_gap_without_spin_orbit_coupling_eV": 0.55, "spin_orbit_coupling_included": true, "bare_ionisation_energy_eV": 4.68, "bare_electron_affinity_eV": 4.08}, "film": {"formula": "Ni2Si", "space_group": "Pnma", "lattice_lengths_A": [4.913, 3.698, 6.996], "face": "(001)", "cells_in_the_ending": 1, "outer_planes_before_relaxing": "Ni, Si at 0.4 Å, Ni at 1.0 Å, Ni at 1.6 Å", "on_the_relaxed_bare_face": "each element's outermost atom lies at a depth of 0.0 Å for Ni and 0.2 Å for Si", "note": "The lattice lengths are the unstrained crystal's, and the bare levels the strained film's.", "bare_work_function_eV": 4.57}, "fit": "3 cells of Ni₂Si(001) on 2 of GeTe(11-20), with [110] along [2-201], in 51.9 Å² and 116 atoms; the film is strained by −1.8% and −3.1% in the plane and +2.4% along its normal", "values": {"electron_barrier_eV": 0.72, "hole_barrier_eV": -0.12, "work_of_separation_J_per_m2": 1.7, "shortest_distance_across_A": 2.29, "interface_dipole_eV": -0.23}, "standard_errors": {"work_of_separation_J_per_m2": 0.04, "electron_barrier_eV": 0.2, "hole_barrier_eV": 0.2, "interface_dipole_eV": 0.24, "shortest_distance_across_A": 0.02}, "definitions": {"electron_barrier_eV": "The substrate's conduction edge less the Fermi level.", "hole_barrier_eV": "The Fermi level less the substrate's valence edge.", "work_of_separation_J_per_m2": "The energy to part the interface into two relaxed slabs, with the film still strained.", "shortest_distance_across_A": "The shortest distance between an atom of the substrate and one of the film.", "interface_dipole_eV": "How far joining raises the film's levels against the substrate's, from where a common vacuum level puts them.", "standard_errors": "Rough allowances for tied endings, a field in a slab, charge in r²SCAN's bands or a semimetal's gap on the k-mesh. They aren't statistical, and leave out the method's own error."}, "search": ["the learned potential PET-MAD, with D3's dispersion, relaxed 48 placings of 3 pairs of endings, and has a work of separation of 1.89 J/m² for this one", "GeTe ends, before relaxing and in one cell of its face, in GeTe, GeTe at 2.1 Å", "Ni₂Si ends, before relaxing and in one cell of its face, in Ni, Si at 0.4 Å, Ni at 1.0 Å, Ni at 1.6 Å"], "other_endings": ["in the same DFT with Ni₂Si ending in Ni, Si at 0.6 Å, Ni at 1.0 Å, Ni at 1.9 Å, which ranks 0.01 J/m² behind: electron barrier 0.64 eV, hole barrier −0.04 eV, dipole +0.05 eV and work of separation 1.78 J/m², with a bare work function of 4.77 eV for Ni₂Si and Ni–Ge nearest across (its joined cell's furthest atom, of Ge, moved 1.49 Å; less sure, for charge in r²SCAN's own bands, a negative barrier, a rearranged joined cell and the start of a reaction or of mixing)", "in the same DFT with Ni₂Si ending in Si, Ni at 0.4 Å, Ni at 1.2 Å, Si at 1.6 Å, which ranks 0.48 J/m² behind: electron barrier 0.85 eV, hole barrier −0.25 eV, dipole +0.17 eV and work of separation 1.35 J/m², with a bare work function of 5.10 eV for Ni₂Si and Ni–Ge nearest across (its joined cell's furthest atom, of Ge, moved 0.74 Å; less sure, for charge in r²SCAN's own bands and a negative barrier)", "another pair of endings ties with the first, in this ranking or in the potential's alone, so its values could have come first"], "bonding": "shortest distance across 2.29 Å (Ni–Ge, the film's atom first); contacts within 1.17 times their covalent radii and 0.7 Å of both atoms' shortest: Ni–Ge 9.6 per nm² at 2.29–2.47 Å, Ni–Te 7.7 per nm² at 2.49–2.70 Å, Si–Te 1.9 per nm² at 2.64 Å", "structure": {"cell_A": [[0.281, 6.002, 0.0], [-8.639, 0.0, 0.0], [0.0, 0.0, 50.4]], "symbols": "Ge Te Ge Te Ge Te Ge Te Ge Te Ge Te Ge Te Ge Te Ge Te Ge Te Ge Te Ge Te Ge Te Ge Te Ge Te Ge Te Ge Te Ge Te Ge Te Ge Te Ge Te Ge Te Ni Si Ni Ni Si Ni Ni Si Ni Ni Si Ni Ni Si Ni Ni Si Ni Ni Si Ni Ni Si Ni Ni Si Ni Ni Si Ni Ni Si Ni Ni Si Ni Ni Si Ni Ni Si Ni Ni Si Ni Ni Si Ni Ni Si Ni Ni Si Ni Ni Si Ni Ni Si Ni Ni Si Ni Ni Si Ni Ni Si Ni Ni Si Ni", "substrate_atoms": 44, "positions_from_the_learned_potential_A": [[-0.3, 0.07, 7.41], [-0.21, 2.76, 7.14], [-2.24, 2.94, 9.02], [-2.24, 5.78, 9.21], [-0.09, 0.08, 11.49], [-0.18, 2.79, 11.41], [-2.04, 2.99, 13.47], [-2.19, 5.79, 13.47], [0.26, 5.99, 15.56], [-0.17, 2.79, 15.56], [-2.04, 2.99, 17.65], [-2.19, 5.79, 17.65], [0.26, 5.99, 19.74], [-0.17, 2.79, 19.74], [-2.04, 2.99, 21.82], [-2.19, 5.79, 21.82], [0.01, 5.97, 24.1], [-0.15, 2.79, 24.03], [-2.21, 3.01, 25.95], [-2.2, 5.85, 26.06], [-0.59, 5.42, 28.68], [-0.34, 2.75, 27.92], [-4.62, 0.07, 7.41], [-4.53, 2.76, 7.14], [-6.56, 2.94, 9.02], [-6.56, 5.78, 9.21], [-4.41, 0.08, 11.49], [-4.5, 2.79, 11.41], [-6.36, 2.99, 13.47], [-6.51, 5.79, 13.47], [-4.06, 5.99, 15.56], [-4.49, 2.79, 15.56], [-6.36, 2.99, 17.65], [-6.51, 5.79, 17.65], [-4.06, 5.99, 19.74], [-4.49, 2.79, 19.74], [-6.36, 2.99, 21.82], [-6.51, 5.79, 21.82], [-4.19, 5.97, 24.06], [-4.54, 2.8, 23.91], [-6.44, 3.08, 25.95], [-6.5, 5.8, 25.95], [-5.62, 5.95, 28.7], [-4.13, 3.46, 28.44], [-5.19, 5.46, 43.26], [-6.76, 1.39, 43.06], [-5.94, 3.38, 42.25], [-7.3, 5.4, 41.95], [-5.14, 5.4, 41.04], [-6.81, 1.45, 40.7], [-6.21, 3.79, 39.82], [-7.63, 5.88, 39.49], [-5.48, 5.9, 38.74], [-7.1, 1.89, 38.21], [-6.29, 3.9, 37.52], [-7.56, 5.77, 37.14], [-5.16, 5.42, 36.27], [-6.71, 1.29, 35.89], [-5.89, 3.3, 35.19], [-7.25, 5.29, 34.67], [-5.09, 5.31, 33.95], [-6.77, 1.41, 33.6], [-6.2, 3.75, 32.72], [-7.6, 5.83, 32.37], [-5.42, 5.83, 31.57], [-7.11, 1.84, 31.19], [-6.35, 3.78, 30.41], [-7.43, 5.71, 30.06], [-8.16, 3.46, 43.26], [-0.82, 5.39, 43.06], [-0.27, 1.38, 42.25], [-1.63, 3.4, 41.95], [-8.12, 3.4, 41.04], [-0.86, 5.46, 40.7], [-0.55, 1.78, 39.82], [-1.96, 3.88, 39.49], [-8.45, 3.9, 38.74], [-1.16, 5.9, 38.21], [-0.62, 1.9, 37.52], [-1.89, 3.77, 37.14], [-8.13, 3.42, 36.27], [-0.76, 5.29, 35.89], [-0.24, 1.29, 35.2], [-1.58, 3.3, 34.65], [-8.06, 3.31, 33.94], [-0.86, 5.4, 33.56], [-0.54, 1.75, 32.74], [-1.98, 3.87, 32.23], [-8.45, 3.83, 31.57], [-1.09, 5.86, 31.06], [-0.59, 1.88, 30.42], [-1.92, 3.76, 29.83], [-2.49, 1.46, 43.26], [-3.79, 3.39, 43.06], [-2.97, 5.38, 42.25], [-4.61, 1.39, 41.95], [-2.45, 1.4, 41.04], [-3.83, 3.46, 40.7], [-3.24, 5.79, 39.82], [-4.93, 1.88, 39.49], [-2.79, 1.9, 38.74], [-4.13, 3.89, 38.21], [-3.32, 5.9, 37.52], [-4.87, 1.77, 37.14], [-2.47, 1.42, 36.27], [-3.74, 3.29, 35.89], [-2.93, 5.3, 35.19], [-4.54, 1.3, 34.66], [-2.4, 1.31, 33.94], [-3.8, 3.41, 33.55], [-3.23, 5.76, 32.72], [-4.91, 1.84, 32.31], [-2.74, 1.83, 31.51], [-4.13, 3.8, 31.07], [-3.26, 5.86, 30.41], [-4.9, 1.62, 29.94]], "relaxed_positions_A": [[-0.3, 0.07, 7.41], [-0.21, 2.76, 7.14], [-2.24, 2.94, 9.02], [-2.24, 5.78, 9.21], [-0.09, 0.08, 11.49], [-0.18, 2.79, 11.41], [-2.04, 2.99, 13.47], [-2.19, 5.79, 13.47], [0.26, 5.99, 15.56], [-0.17, 2.79, 15.56], [-2.04, 2.99, 17.65], [-2.19, 5.79, 17.65], [0.26, 5.99, 19.74], [-0.17, 2.79, 19.74], [-2.04, 2.99, 21.82], [-2.19, 5.79, 21.82], [0.03, 5.99, 24.05], [-0.13, 2.82, 23.99], [-2.21, 3.08, 25.91], [-2.21, 5.86, 26.02], [-0.53, 5.41, 28.67], [-0.35, 2.73, 27.94], [-4.62, 0.07, 7.41], [-4.53, 2.76, 7.14], [-6.56, 2.94, 9.02], [-6.56, 5.78, 9.21], [-4.41, 0.08, 11.49], [-4.5, 2.79, 11.41], [-6.36, 2.99, 13.47], [-6.51, 5.79, 13.47], [-4.06, 5.99, 15.56], [-4.49, 2.79, 15.56], [-6.36, 2.99, 17.65], [-6.51, 5.79, 17.65], [-4.06, 5.99, 19.74], [-4.49, 2.79, 19.74], [-6.36, 2.99, 21.82], [-6.51, 5.79, 21.82], [-4.16, 5.98, 23.99], [-4.51, 2.82, 23.88], [-6.46, 3.11, 25.84], [-6.49, 5.84, 25.94], [-5.58, 5.82, 28.7], [-4.15, 3.38, 28.41], [-5.17, 5.43, 43.3], [-6.75, 1.36, 43.1], [-5.93, 3.34, 42.29], [-7.29, 5.36, 41.99], [-5.13, 5.37, 41.08], [-6.8, 1.42, 40.74], [-6.2, 3.75, 39.86], [-7.61, 5.84, 39.53], [-5.47, 5.87, 38.78], [-7.09, 1.86, 38.26], [-6.28, 3.86, 37.56], [-7.55, 5.74, 37.18], [-5.15, 5.38, 36.31], [-6.7, 1.25, 35.93], [-5.88, 3.26, 35.25], [-7.24, 5.26, 34.68], [-5.05, 5.25, 34.0], [-6.76, 1.38, 33.63], [-6.2, 3.75, 32.76], [-7.62, 5.85, 32.38], [-5.42, 5.83, 31.65], [-7.15, 1.82, 31.22], [-6.37, 3.75, 30.43], [-7.39, 5.7, 30.1], [-8.15, 3.43, 43.3], [-0.81, 5.36, 43.1], [-0.26, 1.34, 42.29], [-1.62, 3.36, 41.99], [-8.1, 3.37, 41.08], [-0.85, 5.42, 40.74], [-0.54, 1.75, 39.86], [-1.95, 3.84, 39.53], [-8.44, 3.86, 38.78], [-1.14, 5.86, 38.26], [-0.61, 1.86, 37.56], [-1.88, 3.73, 37.18], [-8.12, 3.38, 36.31], [-0.75, 5.26, 35.93], [-0.22, 1.26, 35.25], [-1.57, 3.26, 34.66], [-8.04, 3.25, 33.98], [-0.85, 5.36, 33.57], [-0.57, 1.75, 32.76], [-1.99, 3.88, 32.2], [-8.45, 3.84, 31.64], [-1.09, 5.88, 31.03], [-0.63, 1.93, 30.43], [-1.97, 3.8, 29.81], [-2.48, 1.42, 43.3], [-3.78, 3.36, 43.1], [-2.96, 5.34, 42.29], [-4.6, 1.36, 41.99], [-2.44, 1.36, 41.08], [-3.82, 3.42, 40.74], [-3.23, 5.75, 39.86], [-4.92, 1.84, 39.53], [-2.78, 1.86, 38.78], [-4.12, 3.86, 38.26], [-3.31, 5.86, 37.56], [-4.85, 1.73, 37.18], [-2.46, 1.38, 36.31], [-3.73, 3.25, 35.93], [-2.92, 5.26, 35.24], [-4.53, 1.27, 34.66], [-2.38, 1.26, 33.99], [-3.78, 3.38, 33.55], [-3.22, 5.75, 32.75], [-4.94, 1.86, 32.3], [-2.76, 1.82, 31.55], [-4.15, 3.81, 31.04], [-3.27, 5.87, 30.42], [-4.97, 1.6, 29.94]], "largest_force_eV_per_A": 0.021}, "notes_on_the_results": {"warnings": ["The Fermi level has reached r²SCAN's own valence band, whose carriers hold it back, so the barriers are less sure. The edges are read just behind the relaxed atoms.", "A negative barrier's size isn't reliable, since the edges were corrected after the charge had settled, and the k-mesh misses the band's extremum. It means that there is little or no barrier, and that the other is about the gap.", "The joined cell has rearranged, moving an atom of Ge in GeTe by 1.6 Å, and another search could end elsewhere.", "The crystals have begun to react or mix, and the values include that. These atoms have lost at least half of their shortest bonds to their own crystal, and are bonded to the other: 1 Ge of GeTe (from Te to Ni).", "The comparison with measurements had no search of the whole zone, and took every spin–orbit shift from r²SCAN, so it doesn't test how the edges of GeTe are found here."]}, "run_times": ["structure search with the learned potential PET-MAD and D3 (116 atoms): 244 s on 16 vCPUs (AMD EPYC).", "r²SCAN+rVV10 potentials and edges of a bulk crystal in our DFT code (2 atoms): 11 s on 16 vCPUs (AMD EPYC).", "HSE06 band edges of a bulk crystal in our DFT code (2 atoms): 11 s on 16 vCPUs (AMD EPYC).", "r²SCAN+rVV10 relaxation of a slab in our DFT code, 7 runs (44 to 116 atoms): 60 to 394 s each on 16 vCPUs (AMD EPYC).", "r²SCAN+rVV10 single point of a slab in our DFT code, 7 runs (44 to 116 atoms): 48 to 311 s each on 16 vCPUs (AMD EPYC, Intel Xeon).", "HSE06 band edges of GeTe, at listed points and over the zone, in our DFT code (2 atoms): 11 s on 16 vCPUs (AMD EPYC).", "HSE06 band edges of GeTe over the zone, without and with spin–orbit coupling, each started from r²SCAN, in our DFT code (2 atoms): 110 s on 16 vCPUs (Intel Xeon)."]}